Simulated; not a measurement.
{"material": "Fm-3m Rh(111) on P-3m1 CaZn₂P₂(0001)", "family": "metals on semiconductors and insulators", "design": {"substrate": "CaZn2P2", "film": "Rh", "fit": 1}, "method": "One abrupt interface between two stoichiometric slabs in vacuum, at 0 K, with the film strained to the substrate. Indices are on the axes of each space group's standard setting. Each crystal was relaxed beforehand in r²SCAN+rVV10 in VASP. The learned potential PET-MAD ranked its faces and endings, and with D3 chose the arrangement, and but for magnetic metals and some other magnets set the film's thinning and inner displacements and each slab's far face, which DFT holds as they are. r²SCAN+rVV10 in our DFT code (PAW, 480 eV, dipole correction) relaxed up to 6 Å on each side of the interface, and the same atoms of each slab alone, for up to three pairs of endings. The values are those of the pair with the highest work of separation less the cost of its two cuts, which is the potential's less what the bare slabs gain in DFT. Band edges are those of the unstrained bulk crystals in HSE06, plus any spin–orbit shift from r²SCAN in VASP, lined up by the atoms' potentials in each slab's middle, and followed to the interface along any field there.", "check_against_measurements": {"summary": "The barriers were compared with published measurements on 249 pairs, whatever face was measured and with a pair's two barriers related by its measured gap, and were 0.45 eV off for electrons and 0.53 for holes (root mean square), with the largest misses on wide gaps. Their differences between two substrates under one metal beat predicting none, though for electrons only narrowly without the gaps of over 5 eV, but those between two metals on one substrate didn't: they were 0.44 eV off against 0.38, though 70% of those measured at 0.2 eV or more had the right sign. The works were compared with those of 62 pairs, mostly from liquid drops on ceramics or glass and then raised by 28% (the median by which the solid metals' calculated surface energies exceed their liquids' measured surface tensions), and were 0.76 J/m² too high on average, most of all on nitrides, SiC and diamond, and their differences were worse than predicting none (1.04 against 0.54 J/m²). The dipole is unchecked. Where two metals' barriers were calculated to differ by 0.65 eV or more, the measured difference was typically a third of that, so a ranking of metals is the calculation's, and may not hold in real contacts. The 25 electron barriers that were calculated at 0.6 eV or less, with 1.5 eV or more for holes, were 0.5 eV too low on average. About a fifth of the library was added after this comparison: most of its magnets, ordered alloys and semimetals, every crystal of over 24 atoms, and those with Pr, Nd or a noble gas. Eleven electron barriers with those metals, seven of them Cr's, were then 0.77 eV off, or 0.43 without Cr on BN, which was 2.2 eV too low. Three more were stopped unfinished.", "properties": {"electron barrier": {"bar": "missed, with an error in a change of substrate of 0.63 eV, against a bar of 0.40 and 1.31 for predicting no change", "least_change_taken_as_resolved": "0.65 eV"}, "hole barrier": {"bar": "missed, with an error in a change of substrate of 0.80 eV, against a bar of 0.40 and 1.71 for predicting no change", "least_change_taken_as_resolved": "0.8 eV"}}, "failed": {"a barrier's change between two metals on one substrate": "an error of 0.44 eV, against a bar of 0.40 and 0.38 for predicting no change", "work of separation": "an error in a change of 1.04 J/m², against a bar of 0.45 and 0.54 for predicting no change"}}, "known_limit": "Against measurements of liquid metals on crystals with a gap, this method's works of separation did worse than predicting no change. They are those of ideal, clean faces, and can be many times the measured ones, above all on diamond, SiC and nitrides.", "warnings": ["Nothing tests how far the two crystals would react in time, or whether this interface could be grown. Other faces, endings or oxygen contents can give very different values."], "substrate": {"formula": "CaZn2P2", "space_group": "P-3m1", "lattice_lengths_A": [4.004, 4.004, 6.79], "face": "(0001)", "cells_in_the_ending": 1, "outer_planes_before_relaxing": "Zn, P at 0.7 Å, Ca at 2.5 Å", "on_the_relaxed_bare_face": "each element's outermost atom lies at a depth of 0.0 Å for Zn, 0.4 Å for P and 2.3 Å for Ca", "hse06_gap_eV": 1.5, "r2scan_rvv10_gap_without_spin_orbit_coupling_eV": 1.08, "spin_orbit_coupling_included": true, "bare_ionisation_energy_eV": 4.84, "bare_electron_affinity_eV": 3.34}, "film": {"formula": "Rh", "space_group": "Fm-3m", "lattice_lengths_A": [3.795, 3.795, 3.795], "face": "(111)", "cells_in_the_ending": 1, "outer_planes_before_relaxing": "Rh, Rh at 2.2 Å", "note": "The lattice lengths are the unstrained crystal's, and the bare levels the strained film's.", "bare_work_function_eV": 5.24}, "fit": "9 cells of Rh(111) on 4 of CaZn₂P₂(0001), with [01-1] along [11-20], in 55.5 Å² and 134 atoms; the film is strained by −0.5% and −0.5% in the plane and +0.5% along its normal", "values": {"electron_barrier_eV": 0.6, "hole_barrier_eV": 0.9, "work_of_separation_J_per_m2": 2.39, "shortest_distance_across_A": 2.43, "interface_dipole_eV": 1.3}, "standard_errors": {}, "definitions": {"electron_barrier_eV": "The substrate's conduction edge less the Fermi level.", "hole_barrier_eV": "The Fermi level less the substrate's valence edge.", "work_of_separation_J_per_m2": "The energy to part the interface into two relaxed slabs, with the film still strained.", "shortest_distance_across_A": "The shortest distance between an atom of the substrate and one of the film.", "interface_dipole_eV": "How far joining raises the film's levels against the substrate's, from where a common vacuum level puts them."}, "search": ["the learned potential PET-MAD, with D3's dispersion, relaxed 32 placings, and has a work of separation of 2.61 J/m² for this one", "CaZn₂P₂ ends, before relaxing and in one cell of its face, in Zn, P at 0.7 Å, Ca at 2.5 Å"], "other_endings": [], "bonding": "shortest distance across 2.43 Å (Rh–Zn, the film's atom first); contacts within 1.17 times their covalent radii and 0.7 Å of both atoms' shortest: Rh–Zn 21.6 per nm² at 2.43–2.75 Å, Rh–P 10.8 per nm² at 2.44–2.47 Å", "structure": {"cell_A": [[8.007, 0.0, 0.0], [-4.004, 6.935, 0.0], [0.0, 0.0, 51.2]], "symbols": "Zn P Ca P Zn Zn P Ca P Zn Zn P Ca P Zn Zn P Ca P Zn Zn P Ca P Zn Zn P Ca P Zn Zn P Ca P Zn Zn P Ca P Zn Zn P Ca P Zn Zn P Ca P Zn Zn P Ca P Zn Zn P Ca P Zn Zn P Ca P Zn Zn P Ca P Zn Zn P Ca P Zn Zn P Ca P Zn Rh Rh Rh Rh Rh Rh Rh Rh Rh Rh Rh Rh Rh Rh Rh Rh Rh Rh Rh Rh Rh Rh Rh Rh Rh Rh Rh Rh Rh Rh Rh Rh Rh Rh Rh Rh Rh Rh Rh Rh Rh Rh Rh Rh Rh Rh Rh Rh Rh Rh Rh Rh Rh Rh", "substrate_atoms": 80, "positions_from_the_learned_potential_A": [[2.0, 1.16, 6.7], [-0.0, 2.31, 7.06], [4.0, 6.93, 8.97], [2.0, 1.16, 10.74], [0.0, 2.31, 11.44], [2.0, 1.16, 13.24], [0.0, 2.31, 13.95], [0.0, 0.0, 15.74], [2.0, 1.16, 17.52], [0.0, 2.31, 18.23], [2.0, 1.16, 20.03], [0.0, 2.31, 20.74], [0.0, 0.0, 22.53], [2.0, 1.16, 24.31], [0.0, 2.31, 25.02], [2.0, 1.16, 26.82], [-0.0, 2.32, 27.53], [4.0, 6.93, 29.24], [2.02, 1.16, 31.11], [0.0, 2.22, 31.44], [-0.0, 4.62, 6.7], [-2.0, 5.78, 7.06], [6.0, 3.47, 8.97], [-0.0, 4.62, 10.74], [-2.0, 5.78, 11.44], [0.0, 4.62, 13.24], [-2.0, 5.78, 13.95], [-2.0, 3.47, 15.74], [0.0, 4.62, 17.52], [-2.0, 5.78, 18.23], [0.0, 4.62, 20.03], [-2.0, 5.78, 20.74], [-2.0, 3.47, 22.53], [0.0, 4.62, 24.31], [-2.0, 5.78, 25.02], [0.0, 4.62, 26.82], [-1.99, 5.77, 27.53], [-2.0, 3.47, 29.31], [0.0, 4.62, 31.75], [-2.07, 5.81, 31.43], [6.0, 1.16, 6.7], [4.0, 2.31, 7.06], [-0.0, 6.93, 8.97], [6.01, 1.16, 10.74], [4.0, 2.31, 11.44], [6.01, 1.16, 13.24], [4.0, 2.31, 13.95], [4.0, 0.0, 15.74], [6.01, 1.16, 17.52], [4.0, 2.31, 18.23], [6.01, 1.16, 20.03], [4.0, 2.31, 20.74], [4.0, 0.0, 22.53], [6.01, 1.16, 24.31], [4.0, 2.31, 25.02], [6.01, 1.16, 26.82], [4.0, 2.31, 27.54], [-0.0, 6.93, 29.31], [5.99, 1.16, 31.11], [4.01, 2.31, 31.56], [4.0, 4.62, 6.7], [2.0, 5.78, 7.06], [2.0, 3.47, 8.97], [4.0, 4.62, 10.74], [2.0, 5.78, 11.44], [4.0, 4.62, 13.24], [2.0, 5.78, 13.95], [2.0, 3.47, 15.74], [4.0, 4.62, 17.52], [2.0, 5.78, 18.23], [4.0, 4.62, 20.03], [2.0, 5.78, 20.74], [2.0, 3.47, 22.53], [4.0, 4.62, 24.31], [2.0, 5.78, 25.02], [4.0, 4.62, 26.82], [1.99, 5.77, 27.53], [1.99, 3.47, 29.31], [4.0, 4.6, 31.11], [2.07, 5.82, 31.43], [4.0, 2.31, 44.5], [4.0, 3.84, 42.35], [2.67, 3.08, 40.18], [4.0, 2.31, 37.96], [4.0, 3.87, 35.78], [2.66, 3.08, 33.67], [5.34, 4.62, 44.5], [-2.67, 6.16, 42.35], [4.0, 5.39, 40.18], [5.32, 4.62, 37.98], [-2.7, 6.17, 35.74], [4.0, 5.35, 33.38], [-1.34, 6.93, 44.5], [2.67, 1.53, 42.35], [1.33, 0.77, 40.18], [2.66, 0.0, 37.98], [2.65, 1.52, 35.78], [1.36, 0.78, 33.38], [6.67, 2.31, 44.5], [-1.34, 3.84, 42.35], [5.33, 3.08, 40.18], [6.67, 2.29, 37.98], [-1.35, 3.84, 35.87], [5.34, 3.08, 33.67], [-0.0, 4.62, 44.5], [-0.0, 6.16, 42.35], [-1.34, 5.39, 40.18], [-0.0, 4.62, 38.0], [-0.0, 6.17, 35.87], [-1.31, 5.37, 33.72], [1.33, 6.93, 44.5], [5.34, 1.53, 42.35], [4.0, 0.77, 40.18], [5.35, 0.0, 37.98], [5.35, 1.52, 35.78], [4.0, 0.76, 33.67], [1.33, 2.31, 44.5], [1.33, 3.84, 42.35], [-0.0, 3.08, 40.18], [1.33, 2.29, 37.98], [1.34, 3.84, 35.87], [-0.0, 3.11, 33.72], [2.67, 4.62, 44.5], [2.67, 6.16, 42.35], [1.33, 5.39, 40.18], [2.68, 4.62, 37.98], [2.7, 6.18, 35.74], [1.3, 5.37, 33.72], [4.0, 6.93, 44.5], [-0.0, 1.53, 42.35], [6.67, 0.77, 40.18], [4.0, 6.93, 37.98], [-0.0, 1.5, 35.74], [6.64, 0.78, 33.38]], "relaxed_positions_A": [[2.0, 1.16, 6.7], [-0.0, 2.31, 7.06], [4.0, 6.93, 8.97], [2.0, 1.16, 10.74], [0.0, 2.31, 11.44], [2.0, 1.16, 13.24], [0.0, 2.31, 13.95], [0.0, 0.0, 15.74], [2.0, 1.16, 17.52], [0.0, 2.31, 18.23], [2.0, 1.16, 20.03], [0.0, 2.31, 20.74], [0.0, 0.0, 22.53], [2.0, 1.16, 24.31], [0.0, 2.31, 25.02], [2.0, 1.16, 26.82], [0.0, 2.32, 27.52], [4.01, 6.93, 29.23], [2.03, 1.17, 31.08], [0.0, 2.18, 31.49], [-0.0, 4.62, 6.7], [-2.0, 5.78, 7.06], [6.0, 3.47, 8.97], [-0.0, 4.62, 10.74], [-2.0, 5.78, 11.44], [0.0, 4.62, 13.24], [-2.0, 5.78, 13.95], [-2.0, 3.47, 15.74], [0.0, 4.62, 17.52], [-2.0, 5.78, 18.23], [0.0, 4.62, 20.03], [-2.0, 5.78, 20.74], [-2.0, 3.47, 22.53], [0.0, 4.62, 24.31], [-2.0, 5.78, 25.02], [0.0, 4.62, 26.82], [-1.99, 5.77, 27.52], [-2.01, 3.47, 29.31], [0.0, 4.62, 31.79], [-2.12, 5.84, 31.49], [6.0, 1.16, 6.7], [4.0, 2.31, 7.06], [-0.0, 6.93, 8.97], [6.01, 1.16, 10.74], [4.0, 2.31, 11.44], [6.01, 1.16, 13.24], [4.0, 2.31, 13.95], [4.0, 0.0, 15.74], [6.01, 1.16, 17.52], [4.0, 2.31, 18.23], [6.01, 1.16, 20.03], [4.0, 2.31, 20.74], [4.0, 0.0, 22.53], [6.01, 1.16, 24.31], [4.0, 2.31, 25.02], [6.01, 1.16, 26.82], [4.01, 2.31, 27.53], [-0.0, 6.94, 29.31], [5.99, 1.16, 31.06], [4.01, 2.3, 31.63], [4.0, 4.62, 6.7], [2.0, 5.78, 7.06], [2.0, 3.47, 8.97], [4.0, 4.62, 10.74], [2.0, 5.78, 11.44], [4.0, 4.62, 13.24], [2.0, 5.78, 13.95], [2.0, 3.47, 15.74], [4.0, 4.62, 17.52], [2.0, 5.78, 18.23], [4.0, 4.62, 20.03], [2.0, 5.78, 20.74], [2.0, 3.47, 22.53], [4.0, 4.62, 24.31], [2.0, 5.78, 25.02], [4.0, 4.62, 26.82], [2.0, 5.77, 27.52], [2.01, 3.46, 29.32], [4.0, 4.59, 31.08], [2.12, 5.84, 31.49], [3.99, 2.32, 44.56], [3.98, 3.85, 42.41], [2.65, 3.09, 40.24], [3.98, 2.32, 38.03], [4.01, 3.86, 35.84], [2.67, 3.07, 33.74], [5.32, 4.63, 44.56], [-2.69, 6.17, 42.41], [3.98, 5.4, 40.24], [5.3, 4.64, 38.04], [-2.69, 6.17, 35.78], [4.0, 5.34, 33.42], [-1.35, 6.94, 44.56], [2.65, 1.54, 42.41], [1.31, 0.78, 40.24], [2.63, 0.02, 38.04], [2.66, 1.52, 35.84], [1.37, 0.79, 33.42], [6.65, 2.32, 44.56], [-1.35, 3.85, 42.41], [5.32, 3.09, 40.24], [6.65, 2.31, 38.03], [-1.35, 3.85, 35.91], [5.35, 3.08, 33.72], [-0.02, 4.63, 44.56], [-0.02, 6.17, 42.41], [-1.36, 5.4, 40.24], [-0.03, 4.63, 38.06], [-0.01, 6.17, 35.91], [-1.31, 5.37, 33.73], [1.32, 6.94, 44.56], [5.32, 1.54, 42.41], [3.98, 0.78, 40.24], [5.32, 0.01, 38.03], [5.35, 1.53, 35.83], [4.01, 0.75, 33.72], [1.32, 2.32, 44.56], [1.32, 3.85, 42.41], [-0.02, 3.09, 40.24], [1.31, 2.31, 38.03], [1.34, 3.85, 35.91], [0.0, 3.1, 33.74], [2.65, 4.63, 44.56], [2.65, 6.17, 42.41], [1.31, 5.4, 40.24], [2.65, 4.64, 38.03], [2.69, 6.18, 35.78], [1.32, 5.37, 33.74], [3.99, 6.94, 44.56], [-0.02, 1.54, 42.41], [6.65, 0.78, 40.24], [3.98, 6.94, 38.03], [-0.01, 1.5, 35.78], [6.64, 0.78, 33.38]], "largest_force_eV_per_A": 0.025}, "run_times": ["structure search with the learned potential PET-MAD and D3 (134 atoms): 192 s on 16 vCPUs (AMD EPYC).", "r²SCAN+rVV10 potentials and edges of a bulk crystal in our DFT code (5 atoms): 6 s on 16 vCPUs (AMD EPYC).", "HSE06 band edges of a bulk crystal in our DFT code (5 atoms): 8 s on 16 vCPUs (AMD EPYC).", "r²SCAN+rVV10 relaxation of a slab in our DFT code, 3 runs (54 to 134 atoms): 61 to 217 s each on 16 vCPUs (AMD EPYC, Intel Xeon).", "r²SCAN+rVV10 single point of a slab in our DFT code (134 atoms): 326 s on 60 vCPUs (AMD EPYC).", "r²SCAN+rVV10 single point of a slab in our DFT code, 2 runs (54 to 80 atoms): 102 to 257 s each on 16 vCPUs (AMD EPYC, Intel Xeon)."]}